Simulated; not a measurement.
{"series": "Selective deposition: each precursor on a layer of MeSH [methanethiol] on bare Cu(111)", "what_changes": "the precursor", "about": "These values are gathered from the members' own records, and the series may have further members that aren't given here. A pair of members is compared in the methods that have both. The methods disagree on it if two put it in opposite orders, each by more than any stated margin, and it's otherwise too close to tell if one is within that margin. Signs are counted likewise. A percentage is null where the mean size is within the margin. Agreement between methods doesn't show that they're right.", "quantities": [{"quantity": "the whole precursor's adsorption energy on the full layer, in eV", "methods_and_checks": ["Plane-wave PAW DFT on slabs in the DFT code. Learned potentials proposed the structures, r²SCAN+rVV10 converged them, and any other method is a single point on those. Energies have no zero-point terms. Each member has the fastest of its searched reactions, by transition-state theory at 250 °C and 10 Pa, so the sort can change along the series. A product can fall back until its by-product leaves, or until a further step uses it up, which is assumed to take a second. An H atom that splits off an arriving molecule on a metal is assumed not to return. The layer is one packing in a small periodic cell, on an ideal slab, and a missing molecule repeats in every cell. A real layer has a range of gaps, and boundaries and dirt, and can spread aside to make room. A co-reactant can also change it, as by hydrolysing a silane's remaining ligands. So these numbers don't say whether a real film grows. No barrier in a layer has been checked against a measurement. Forty cases on layers were searched again, from another seed and with twice the effort. In r²SCAN+rVV10, 76 bound states moved by 0.06 eV on average (5% of the binding), and three were lower by 0.2 to 0.9 eV. 126 reactions' tops moved by 0.15 eV (13% of their mean distance from the gas's level): 12 were lower by 0.2 to 1.3 eV, and 14 higher by 0.2 to 1.0. So the fastest rate at 250 °C moved over a hundredfold on 17 of 75 faces. Both searches share their potentials and their rules for sites, and can miss the same path. These are calculated steps on ideal slabs, and no forecast of whether or where a film grows, even where the methods agree. A rule that we built on such steps called 22 of 50 published cases of selective deposition rightly (44%), where always saying “no selectivity” gets 25."], "members": [{"member": "Hf(NMe₂)₄ [tetrakis(dimethylamido)hafnium]", "r²SCAN+rVV10": -0.67, "rev-vdW-DF2": -0.59, "optB88-vdW": -0.88}, {"member": "HfCp(NMe₂)₃ [(cyclopentadienyl)tris(dimethylamido)hafnium]", "r²SCAN+rVV10": -0.75, "rev-vdW-DF2": -0.63, "optB88-vdW": -0.93}, {"member": "Ru(EtCp)₂ [bis(ethylcyclopentadienyl)ruthenium]", "r²SCAN+rVV10": -0.75, "rev-vdW-DF2": -0.7, "optB88-vdW": -0.97}, {"member": "Ru(tmm)(CO)₃ [tricarbonyl(trimethylenemethane)ruthenium]", "r²SCAN+rVV10": -0.5, "rev-vdW-DF2": -0.47, "optB88-vdW": -0.68}, {"member": "RuO₄ [ruthenium tetroxide]", "note": "It's held by a transfer of charge, with no bond, and so this depends on its coverage.", "r²SCAN+rVV10": -0.95, "rev-vdW-DF2": -0.81, "optB88-vdW": -0.94}]}, {"quantity": "the energy of the fastest reaction's top on the full layer, from the reactants, in eV", "methods_and_checks": ["Plane-wave PAW DFT on slabs in the DFT code. Learned potentials proposed the structures, r²SCAN+rVV10 converged them, and any other method is a single point on those. Energies have no zero-point terms. Each member has the fastest of its searched reactions, by transition-state theory at 250 °C and 10 Pa, so the sort can change along the series. A product can fall back until its by-product leaves, or until a further step uses it up, which is assumed to take a second. An H atom that splits off an arriving molecule on a metal is assumed not to return. The layer is one packing in a small periodic cell, on an ideal slab, and a missing molecule repeats in every cell. A real layer has a range of gaps, and boundaries and dirt, and can spread aside to make room. A co-reactant can also change it, as by hydrolysing a silane's remaining ligands. So these numbers don't say whether a real film grows. No barrier in a layer has been checked against a measurement. Forty cases on layers were searched again, from another seed and with twice the effort. In r²SCAN+rVV10, 76 bound states moved by 0.06 eV on average (5% of the binding), and three were lower by 0.2 to 0.9 eV. 126 reactions' tops moved by 0.15 eV (13% of their mean distance from the gas's level): 12 were lower by 0.2 to 1.3 eV, and 14 higher by 0.2 to 1.0. So the fastest rate at 250 °C moved over a hundredfold on 17 of 75 faces. Both searches share their potentials and their rules for sites, and can miss the same path. These are calculated steps on ideal slabs, and no forecast of whether or where a film grows, even where the methods agree. A rule that we built on such steps called 22 of 50 published cases of selective deposition rightly (44%), where always saying “no selectivity” gets 25."], "members": [{"member": "Hf(NMe₂)₄ [tetrakis(dimethylamido)hafnium]", "note": "Hf(NMe₂)₄ → C₈H₂₃HfN₄* + H*, by C–H scission, where the product has changes beyond this equation (1 C–S bond formed with an inhibitor's S). Somewhere on its path inhibitors have moved across the face, with no barrier calculated for that. Somewhere on its path other bonds changed too, or an inhibitor was pushed up.", "rev-vdW-DF2": 1.36, "optB88-vdW": 1.03}, {"member": "HfCp(NMe₂)₃ [(cyclopentadienyl)tris(dimethylamido)hafnium]", "note": "HfCp(NMe₂)₃ → C₁₁H₂₂HfN₃* + H*, by C–H scission. Somewhere on its path inhibitors have moved across the face, with no barrier calculated for that. Somewhere on its path other bonds changed too, or an inhibitor was pushed up.", "r²SCAN+rVV10": 1.45, "rev-vdW-DF2": 1.59, "optB88-vdW": 1.33}, {"member": "Ru(EtCp)₂ [bis(ethylcyclopentadienyl)ruthenium]", "note": "Ru(EtCp)₂ → C₁₄H₁₇Ru* + H*, by C–H scission.", "r²SCAN+rVV10": 1.55, "rev-vdW-DF2": 1.53, "optB88-vdW": 1.22}, {"member": "Ru(tmm)(CO)₃ [tricarbonyl(trimethylenemethane)ruthenium]", "note": "[CH₃S]* + Ru(tmm)(CO)₃ → [CH₃S]Ru(tmm)(CO)₂* + CO, where the inhibitor's group is in square brackets.", "r²SCAN+rVV10": 1.51, "rev-vdW-DF2": 1.6, "optB88-vdW": 1.3}, {"member": "RuO₄ [ruthenium tetroxide]", "note": "RuO₄ → RuO₃* + O*.", "r²SCAN+rVV10": -1.33, "rev-vdW-DF2": -0.5, "optB88-vdW": -0.69}]}, {"quantity": "the whole precursor's adsorption energy on the layer with one molecule missing, in eV", "methods_and_checks": ["Plane-wave PAW DFT on slabs in the DFT code. Learned potentials proposed the structures, r²SCAN+rVV10 converged them, and any other method is a single point on those. Energies have no zero-point terms. Each member has the fastest of its searched reactions, by transition-state theory at 250 °C and 10 Pa, so the sort can change along the series. A product can fall back until its by-product leaves, or until a further step uses it up, which is assumed to take a second. An H atom that splits off an arriving molecule on a metal is assumed not to return. The layer is one packing in a small periodic cell, on an ideal slab, and a missing molecule repeats in every cell. A real layer has a range of gaps, and boundaries and dirt, and can spread aside to make room. A co-reactant can also change it, as by hydrolysing a silane's remaining ligands. So these numbers don't say whether a real film grows. No barrier in a layer has been checked against a measurement. Forty cases on layers were searched again, from another seed and with twice the effort. In r²SCAN+rVV10, 76 bound states moved by 0.06 eV on average (5% of the binding), and three were lower by 0.2 to 0.9 eV. 126 reactions' tops moved by 0.15 eV (13% of their mean distance from the gas's level): 12 were lower by 0.2 to 1.3 eV, and 14 higher by 0.2 to 1.0. So the fastest rate at 250 °C moved over a hundredfold on 17 of 75 faces. Both searches share their potentials and their rules for sites, and can miss the same path. These are calculated steps on ideal slabs, and no forecast of whether or where a film grows, even where the methods agree. A rule that we built on such steps called 22 of 50 published cases of selective deposition rightly (44%), where always saying “no selectivity” gets 25."], "members": [{"member": "Hf(NMe₂)₄ [tetrakis(dimethylamido)hafnium]", "r²SCAN+rVV10": -0.79, "rev-vdW-DF2": -0.33, "optB88-vdW": -0.64}, {"member": "HfCp(NMe₂)₃ [(cyclopentadienyl)tris(dimethylamido)hafnium]", "r²SCAN+rVV10": -0.89, "rev-vdW-DF2": -0.77, "optB88-vdW": -1.07}, {"member": "Ru(EtCp)₂ [bis(ethylcyclopentadienyl)ruthenium]", "r²SCAN+rVV10": -0.91, "rev-vdW-DF2": -0.73, "optB88-vdW": -0.99}, {"member": "Ru(tmm)(CO)₃ [tricarbonyl(trimethylenemethane)ruthenium]", "r²SCAN+rVV10": -0.82, "rev-vdW-DF2": -0.71, "optB88-vdW": -0.93}, {"member": "RuO₄ [ruthenium tetroxide]", "r²SCAN+rVV10": -3.01, "rev-vdW-DF2": -2.25, "optB88-vdW": -2.39}]}, {"quantity": "the energy of the fastest reaction's top on the layer with one molecule missing, from the reactants, in eV", "methods_and_checks": ["Plane-wave PAW DFT on slabs in the DFT code. Learned potentials proposed the structures, r²SCAN+rVV10 converged them, and any other method is a single point on those. Energies have no zero-point terms. Each member has the fastest of its searched reactions, by transition-state theory at 250 °C and 10 Pa, so the sort can change along the series. A product can fall back until its by-product leaves, or until a further step uses it up, which is assumed to take a second. An H atom that splits off an arriving molecule on a metal is assumed not to return. The layer is one packing in a small periodic cell, on an ideal slab, and a missing molecule repeats in every cell. A real layer has a range of gaps, and boundaries and dirt, and can spread aside to make room. A co-reactant can also change it, as by hydrolysing a silane's remaining ligands. So these numbers don't say whether a real film grows. No barrier in a layer has been checked against a measurement. Forty cases on layers were searched again, from another seed and with twice the effort. In r²SCAN+rVV10, 76 bound states moved by 0.06 eV on average (5% of the binding), and three were lower by 0.2 to 0.9 eV. 126 reactions' tops moved by 0.15 eV (13% of their mean distance from the gas's level): 12 were lower by 0.2 to 1.3 eV, and 14 higher by 0.2 to 1.0. So the fastest rate at 250 °C moved over a hundredfold on 17 of 75 faces. Both searches share their potentials and their rules for sites, and can miss the same path. These are calculated steps on ideal slabs, and no forecast of whether or where a film grows, even where the methods agree. A rule that we built on such steps called 22 of 50 published cases of selective deposition rightly (44%), where always saying “no selectivity” gets 25."], "members": [{"member": "Hf(NMe₂)₄ [tetrakis(dimethylamido)hafnium]", "note": "Hf(NMe₂)₄ → C₈H₂₃HfN₄* + H*, by C–H scission. Its product has a HfC₈H₂₃N₄ with no bond to the face or the layer. Whether that would stay wasn't calculated. Somewhere on its path inhibitors have moved across the face, with no barrier calculated for that.", "r²SCAN+rVV10": 0.07, "rev-vdW-DF2": 0.28, "optB88-vdW": 0.02}, {"member": "HfCp(NMe₂)₃ [(cyclopentadienyl)tris(dimethylamido)hafnium]", "note": "HfCp(NMe₂)₃ → C₁₁H₂₂HfN₃* + H*, by C–H scission. Its product has a HfC₁₁H₂₂N₃ with no bond to the face or the layer. Whether that would stay wasn't calculated. Somewhere on its path inhibitors have moved across the face, with no barrier calculated for that.", "r²SCAN+rVV10": 0.04, "rev-vdW-DF2": 0.25, "optB88-vdW": -0.01}, {"member": "Ru(EtCp)₂ [bis(ethylcyclopentadienyl)ruthenium]", "note": "Ru(EtCp)₂ → C₁₄H₁₇Ru* + H*, by C–H scission. Somewhere on its path inhibitors have moved across the face, with no barrier calculated for that.", "r²SCAN+rVV10": 0.87, "rev-vdW-DF2": 1.26, "optB88-vdW": 1.14}, {"member": "Ru(tmm)(CO)₃ [tricarbonyl(trimethylenemethane)ruthenium]", "note": "[CH₃S]* + Ru(tmm)(CO)₃ → [CH₃S]Ru(tmm)(CO)₂* + CO, where the inhibitor's group is in square brackets.", "r²SCAN+rVV10": 0.83, "rev-vdW-DF2": 1.13, "optB88-vdW": 0.92}, {"member": "RuO₄ [ruthenium tetroxide]", "note": "RuO₄ → RuO₃* + O*. Somewhere on its path inhibitors have moved across the face, with no barrier calculated for that.", "r²SCAN+rVV10": -2.35, "rev-vdW-DF2": -1.34, "optB88-vdW": -1.46}]}]}